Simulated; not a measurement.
{"series": "The midpoint of the slip by 1/6[1 1 -2] on (1 1 1) in fcc Ag(1−x)In(x)", "what_changes": "the composition", "about": "These values are gathered from the members' own records, and the series may have further members that aren't given here. A pair of members is compared in the methods that have both. The methods disagree on it if two put it in opposite orders, each by more than any stated margin, and it's otherwise too close to tell if one is within that margin. Signs are counted likewise. A percentage is null where the mean size is within the margin. Agreement between methods doesn't show that they're right.", "quantities": [{"quantity": "the fault's energy, in mJ/m²", "methods_and_checks": ["r²SCAN relaxed a member in the DFT code, with plane waves and PAW, and any other functional is a single point on that structure, scaled to its own volume but for HSE06 and TASK. The energy of slip hasn't been checked against measurements."], "members": [{"member": "x = 0", "r2SCAN": 101.0, "PBEsol": 118.0, "RPBE": 82.6}, {"member": "x = 0.083", "note": "Its 3 quasirandom cells span 0.7 mJ/m².", "r2SCAN": 90.2, "PBEsol": 102.0, "RPBE": 73.0}], "agreement": {"margin": 3.0, "all methods": {"on_each_member's_sign": {"agree": 2, "disagree": 0}, "on_each_pair's_order": {"agree": 1, "disagree": 0}}, "PBEsol against r2SCAN": {"on_each_member's_sign": {"agree": 2, "disagree": 0}, "on_each_pair's_order": {"agree": 1, "disagree": 0}, "mean_difference": 14.4, "mean_absolute_difference_as_percent_of_the_mean_size": 15.1, "mean_absolute_difference_in_changes_between_members_as_percent_of_their_mean_size": 48.1}, "RPBE against r2SCAN": {"on_each_member's_sign": {"agree": 2, "disagree": 0}, "on_each_pair's_order": {"agree": 1, "disagree": 0}, "mean_difference": -17.8, "mean_absolute_difference_as_percent_of_the_mean_size": 18.6, "mean_absolute_difference_in_changes_between_members_as_percent_of_their_mean_size": 11.1}}}]}